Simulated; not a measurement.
{"property": "nucleation of a metal on a surface: a small cluster, flat against heaped", "metal": "Bi", "atoms": 6, "substrate": "monolayer MoTe₂", "series": ["Bi clusters on monolayer MoTe₂, by the number of atoms", "Clusters of 6 atoms on monolayer MoTe₂, by the metal", "Clusters of 6 Bi atoms, by the substrate"], "slab": "It's one free-standing layer. Its cell has 48 atoms.", "method": "Plane-wave PAW DFT, with a dipole correction, a 2×2 k-mesh and 0.03 eV of Gaussian smearing, from which the energies are extrapolated to none. r²SCAN+rVV10 (cutoff 450 eV) chose the structures. PBEsol (420 eV) and rev-vdW-DF2 (420 eV) relaxed those again wherever they give a value, with no wider search. Each of these has its own lattice constant. HSE06+D3(BJ) (420 eV) gives single points on r²SCAN+rVV10's structures. In the DFT code each final energy had a search for lower electronic states with collinear spins, which doesn't try every magnetic order. There is no spin–orbit, zero-point or thermal term, and no vibrations were calculated. The free atom is in each method's lowest state, which needn't be the real atom's.", "search": "The learned potentials PET-MAD-S v1.6.0 and PET-OMat-S v1.0.0 (with D3) and a third one relaxed 506 random, grown and altered starts, and any that split or came within 4.3 Å of its periodic image was dropped. r²SCAN+rVV10 at 450 eV on a 1×1 k-mesh shifted off Γ began to relax 17 of their low structures, and went on with 3, of which 3 had the full settings. A potential also chose some of the relaxations' steps, but every structure here ends on DFT's own forces (at most 0.06 eV/Å, or 0.08 in the other relaxed methods).", "definitions": "A cluster is heaped if an atom sits on top of others, or stands over 1.2 Å above one and clearly further from the slab, so an upright one counts. Any other is called flat, and can be tilted, puckered or even three-dimensional. Either may be a saddle. One under which a bond of the slab has parted counts apart, as reacted. Reactions, alloying and defects weren't searched for. But for their difference, the energies are of the lower of flat and heaped, and a positive binding is a gain.", "known_errors": "This method missed our own marks against measurements. In r²SCAN+rVV10, dimers' binding on metals had a median error of 47% (0.09 eV; always guessing the measured median gives 34%), too strong in 6 of 14, with the right sign in 10 of 11 changes over 0.1 eV. Lone atoms' binding, nearly all on metals, had a median error of 26% (0.53 eV; always guessing the measured median gives 15%), too strong in 21 of 26, with the right sign in 48 of 62 changes over 0.1 eV. Whether the flat cluster of six is the lower gave the observed wetting in 50 of 59 pairs, and wrongly said 'wets' in 9 and 'does not wet' in 0, while guessing that metals alone are wetted gets 50. No nitride, silica or passivated face was among these. A search of twice the effort from another seed, on 25 random pairs of this sort, ended over 0.1 eV lower for 8 of 129 structures and as much higher for 1 (by at most 1.2 eV, or 11% of that one's binding against free atoms). It found 6 forms that the first hadn't, and missed 3. With a denser mesh (and a metal one layer thicker) or a wider sheet, the binding per atom of 12 clusters of four against free atoms moved by at most 0.09 eV (2%). Heaped less flat moved by at most 0.11 eV (10% of its mean size), but for one case whose new search missed the lowest heap, by 2.0 eV.", "note": "Its flat form's atoms differ in height by 1.1 Å, so that form isn't a level layer.", "energies_eV": {"heaped less flat, for the whole cluster (positive if flat is lower)": {"r²SCAN+rVV10": -1.71, "PBEsol": -1.76, "rev-vdW-DF2": -1.57, "HSE06+D3(BJ)": -1.7}, "binding per atom, against lone adatoms": {"r²SCAN+rVV10": 1.74, "PBEsol": 2.02, "rev-vdW-DF2": 1.92, "HSE06+D3(BJ)": 1.72}, "binding of the last atom, against a lone adatom": {"r²SCAN+rVV10": 2.12, "PBEsol": 2.46, "rev-vdW-DF2": 2.31}, "binding per atom, against free atoms": {"r²SCAN+rVV10": 2.11, "PBEsol": 2.48, "rev-vdW-DF2": 2.38, "HSE06+D3(BJ)": 2.4}, "binding against two clusters, of 4 and 2 atoms": {"r²SCAN+rVV10": 1.44, "PBEsol": 1.53, "rev-vdW-DF2": 1.29, "HSE06+D3(BJ)": 1.53}, "binding against two clusters, of 3 and 3 atoms": {"r²SCAN+rVV10": 2.29, "PBEsol": 2.48, "rev-vdW-DF2": 2.22}}, "agreement_on_the_sign": {"heaped less flat, for the whole cluster (positive if flat is lower)": "all 4 methods agree", "binding per atom, against lone adatoms": "all 4 methods agree"}, "structures_in_r²SCAN+rVV10": {"surface_cell_ang": [[14.16, 0.0], [7.08, 12.26]], "flat": {"shape": "three-dimensional", "raised_atoms": 0, "distances_between_neighbours_ang": [2.86, 2.86, 2.86, 3.08, 3.08, 3.12, 3.12], "each_atom's_nearest_in_the_slab_ang": ["Te 3.64", "Te 3.63", "Te 4.65", "Te 4.65", "Te 3.61", "Te 4.65"], "heights_over_the_clean_slab's_highest_atom_but_H_ang": [3.23, 3.23, 4.26, 4.35, 3.23, 4.35], "largest_move_of_a_slab_atom_but_H_ang": 0.05, "bader_charge_e": 0.14, "atoms'_Hirshfeld_moments_muB": [-0.1, -0.6, 0.2, 0.7, -0.6, 0.7], "moment_of_the_cell_muB": 0.0, "highest_filled_and_lowest_empty_level_on_the_mesh_from_the_vacuum_eV": [-4.78, -3.91], "binding_within_the_cluster_lifted_off_and_frozen_eV": 9.69, "binding_of_that_frozen_cluster_to_the_slab_eV": 1.25, "distance_to_its_periodic_image_ang": 8.3, "atoms_from_its_middle_ang": ["Bi -0.01 -1.29 -0.55", "Bi -2.94 1.31 -0.54", "Bi 0.01 1.37 0.49", "Bi -2.88 -1.32 0.57", "Bi 2.96 1.28 -0.54", "Bi 2.86 -1.35 0.57"], "nearest_slab_atoms_ang": ["Te 1.77 0.20 -3.78", "Te -1.74 0.20 -3.78", "Te 0.01 -2.87 -3.82", "Te -3.52 3.29 -3.78", "Te 3.55 3.29 -3.78"]}, "heaped": {"shape": "three-dimensional", "raised_atoms": 2, "distances_between_neighbours_ang": [3.01, 3.01, 3.02, 3.03, 3.03, 3.03, 3.03, 3.05, 3.05], "each_atom's_nearest_in_the_slab_ang": ["Te 6.27", "Te 3.79", "Te 3.80", "Te 3.79", "Te 6.33", "Te 3.79"], "heights_over_the_clean_slab's_highest_atom_but_H_ang": [6.07, 3.44, 3.44, 3.47, 6.1, 3.47], "largest_move_of_a_slab_atom_but_H_ang": 0.02, "bader_charge_e": 0.13, "atoms'_Hirshfeld_moments_muB": [0.0, 0.0, 0.0, 0.0, 0.0, 0.0], "moment_of_the_cell_muB": 0.0, "highest_filled_and_lowest_empty_level_on_the_mesh_from_the_vacuum_eV": [-4.91, -3.66], "binding_within_the_cluster_lifted_off_and_frozen_eV": 11.56, "binding_of_that_frozen_cluster_to_the_slab_eV": 1.1, "distance_to_its_periodic_image_ang": 10.1, "atoms_from_its_middle_ang": ["Bi 1.32 0.76 1.74", "Bi 2.06 -0.55 -0.89", "Bi 0.56 2.06 -0.89", "Bi -0.58 -2.07 -0.86", "Bi -1.29 -0.74 1.77", "Bi -2.08 0.54 -0.86"], "nearest_slab_atoms_ang": ["Te -0.93 1.51 -4.34", "Te 0.84 -1.56 -4.34", "Te 2.63 1.52 -4.34", "Te -2.71 -1.57 -4.34", "Te 4.39 -1.56 -4.34", "Te 0.85 4.58 -4.34"]}}, "states_in_HSE06+D3(BJ)": {"flat": {"moment_of_the_cell_muB": 0.0, "highest_filled_and_lowest_empty_level_on_the_mesh_from_the_vacuum_eV": [-4.88, -3.78]}, "heaped": {"moment_of_the_cell_muB": 0.0, "highest_filled_and_lowest_empty_level_on_the_mesh_from_the_vacuum_eV": [-5.05, -3.48]}, "clean slab": {"band_edges_from_the_vacuum_on_a_3x3_mesh_through_Gamma_eV": [-5.21, -3.7]}, "D3's_part_of_heaped_less_flat_which_can_jump_with_coordination_eV": 0.28}, "lone_adatom": {"binding_against_the_free_atom_eV": {"r²SCAN+rVV10": 0.37, "PBEsol": 0.46, "rev-vdW-DF2": 0.46, "HSE06+D3(BJ)": 0.67}, "in_r²SCAN+rVV10": {"each_atom's_nearest_in_the_slab_ang": ["Te 3.54"], "heights_over_the_clean_slab's_highest_atom_but_H_ang": [2.91], "largest_move_of_a_slab_atom_but_H_ang": 0.02, "bader_charge_e": 0.08, "atoms'_Hirshfeld_moments_muB": [2.4], "moment_of_the_cell_muB": 3.0, "highest_filled_and_lowest_empty_level_on_the_mesh_from_the_vacuum_eV": [-4.84, -3.79]}}, "free_atom's_unpaired_electrons": {"r²SCAN+rVV10": 3.0, "PBEsol": 3.0, "rev-vdW-DF2": 3.0, "HSE06+D3(BJ)": 3.0}, "clean_slab_in_r²SCAN+rVV10": {"band_edges_from_the_vacuum_on_a_3x3_mesh_through_Gamma_eV": [-5.07, -3.9]}, "other_runs": "Those of the lone adatom, the clean slab and the other references are in this pair's record of two atoms, and each smaller cluster's in its own.", "run_times": ["relaxations with a learned potential, and not DFT, 5 runs (54 atoms): 1 to 23 s each on one shared H100.", "search for a cluster's structures on the learned potential PET-MAD-S v1.6.0 (54 atoms): 300 s on 8 vCPUs (AMD EPYC).", "search for a cluster's structures on the learned potential PET-OMat-S v1.0.0 (54 atoms): 374 s on 8 vCPUs (AMD EPYC).", "r²SCAN+rVV10 points of a first look at a cluster, in the DFT code, 6 runs (54 atoms): 11 to 16 s each on one H100.", "r²SCAN+rVV10 points of a first look at a cluster (first steps chosen on PET-MAD-S v1.6.0, corrected to them), in the DFT code, 7 runs (54 atoms): 18 to 53 s each on one H100.", "r²SCAN+rVV10 points of a first look at a cluster (first steps chosen on PET-OMat-S v1.0.0, corrected to them), in the DFT code, 4 runs (54 atoms): 18 to 21 s each on one H100.", "r²SCAN+rVV10 points that relax a cluster, in the DFT code, 3 runs (54 atoms): 9 to 11 s each on one H100.", "r²SCAN+rVV10 points that relax a cluster, with the search for lower states, in the DFT code, 3 runs (54 atoms): 23 to 28 s each on one H100.", "PBEsol points that relax a cluster, with the search for lower states, in the DFT code, 2 runs (54 atoms): 14 to 19 s each on one H100.", "rev-vdW-DF2 points that relax a cluster, with the search for lower states, in the DFT code, 2 runs (54 atoms): 16 to 21 s each on one H100.", "HSE06+D3(BJ) single point of a cluster on its slab, with the search for lower states, in the DFT code, 2 runs (54 atoms): 56 to 93 s each on one H100.", "r²SCAN+rVV10 single points of a cluster lifted off its slab, with the search for lower states, in the DFT code, 2 runs (6 atoms): 11 to 20 s each on one H100."]}